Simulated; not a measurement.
{"property": "segregation of a dopant, solute or vacancy to a planar fault", "host": "RuAl", "host_structure": "B2", "fault": "antiphase boundary on (1 1 2), with a shift of 1/2[1 1 -1]", "guest": "Si on a site of Ru", "series": ["Guests on sites of Ru at the antiphase boundary on (1 1 2), with a shift of 1/2[1 1 -1] in B2 RuAl"], "definition": "A segregation energy is that of the cell with the guest at a site, less that with it at the reference, 11.6 Å from the fault's middle. A negative one means that the fault binds the guest. As the clean fault relaxed, its two sides moved 0.5 Å sideways from the ideal structure's.", "method": "r²SCAN, with plane waves and PAW, in a fixed periodic cell of 160 sites, in which the faults lie 24 Å apart and the guest 8.4 Å from its images. The learned potential PET-MAD, which knows no charge, relaxed 15 starts, with the guest or its neighbours pushed off each site. r²SCAN relaxed every atom, from each ideal site, keeping each start's symmetry. The plane waves faded out smoothly about a cutoff of 450 eV, with Gaussian smearing of 0.2 eV, and energies are taken to zero width. It was relaxed on 3×3×1 k-points, and its energy is on 9×7×2. The DFT code's search for lower electronic states ran on each final structure, on the coarser mesh, and included magnetic ones. PBEsol and RPBE repeated the main sites as single points on r²SCAN's structures, at 360 and 360 eV. The structures were scaled by 0.998 for PBEsol and 1.013 for RPBE, which brings the pure host to that functional's own volume. There is no spin–orbit coupling, and no vibration or temperature. Neighbours are listed out to 3.15 Å, or to 1.22 times the nearest one's distance if that is more.", "known_errors": "These segregation energies haven't been checked against measurements. Wider or longer cells, or denser k-meshes, moved the energies of ten substitutional solutes in nonmagnetic elemental metals by 0.005 eV (5%) on average, and at most by 0.02. Larger cells weren't tried in compounds. A search with three times the starts and no symmetry changed one of 13 cases drawn at random, none of them an interstitial, by over 0.01 eV. That was Ni in TiN, by 0.06, which can leave its site in several directions. A metal's expansion is an estimate, corrected by the finer mesh's stress and a guessed stiffness, and can differ by 0.05 Å from its relaxed structure's.", "doubts": ["Some of these results are doubtful; see the notes after them."], "segregation_energy_on_the_site_nearest_the_fault's_middle_eV": {"r2SCAN": -1.122, "PBEsol": -1.185, "RPBE": -1.129}, "agreement": "The methods agree on the sign. They span 0.063, or 6% of their mean size.", "sites": [{"height_ang": -0.59, "segregation_energy_eV": {"r2SCAN": -1.122, "PBEsol": -1.185, "RPBE": -1.129}, "r2SCAN": {"without_the_guest": {"neighbours_ang": "2 Ru at 2.499, 1 Al at 2.580, 1 Al at 2.591, 1 Al at 2.643, 2 Al at 2.650, 1 Ru at 2.697, 2 Ru at 2.894, 1 Al at 2.903, 1 Ru at 2.975", "bader_charge_e": -1.26}, "neighbours_ang": "2 Ru at 2.424, 1 Ru at 2.501, 1 Al at 2.595, 2 Al at 2.688, 1 Al at 2.699, 1 Ru at 2.801, 1 Al at 2.860, 1 Al at 2.897, 2 Ru at 3.048", "move_off_the_site_ang": 0.2, "bader_charge_e": -0.22, "segregation_on_the_coarser_mesh_eV": -1.143}}, {"height_ang": -1.69, "segregation_energy_eV": {"r2SCAN": 0.455, "PBEsol": 0.414, "RPBE": 0.398}, "r2SCAN": {"without_the_guest": {"neighbours_ang": "2 Al at 2.511, 1 Al at 2.589, 1 Al at 2.594, 2 Al at 2.648, 1 Ru at 2.697, 1 Al at 2.722, 1 Al at 2.814, 2 Ru at 2.894, 1 Ru at 3.060, 2 Ru at 3.076", "bader_charge_e": -2.3}, "neighbours_ang": "1 Ru at 2.505, 1 Al at 2.580, 1 Ru at 2.593, 2 Al at 2.628, 2 Al at 2.649, 1 Al at 2.669, 1 Al at 2.683, 2 Ru at 2.755", "move_off_the_site_ang": 0.39, "bader_charge_e": -0.66, "segregation_on_the_coarser_mesh_eV": 0.421}}, {"height_ang": -3.02, "segregation_energy_eV": {"r2SCAN": 0.814}, "r2SCAN": {"without_the_guest": {"neighbours_ang": "1 Al at 2.486, 2 Al at 2.516, 1 Al at 2.580, 3 Al at 2.590, 1 Al at 2.602, 1 Ru at 2.975, 2 Ru at 2.997, 1 Ru at 3.002, 2 Ru at 3.076", "bader_charge_e": -2.39}, "neighbours_ang": "1 Al at 2.508, 1 Al at 2.609, 1 Ru at 2.627, 2 Al at 2.632, 2 Ru at 2.640, 2 Al at 2.697, 1 Al at 2.755, 1 Al at 2.805", "move_off_the_site_ang": 0.37, "bader_charge_e": -0.86, "segregation_on_the_coarser_mesh_eV": 0.773}}, {"height_ang": -10.35, "segregation_energy_eV": {"r2SCAN": -0.01}, "r2SCAN": {"without_the_guest": {"neighbours_ang": "8 Al at 2.583, 6 Ru at 2.983", "bader_charge_e": -2.12}, "neighbours_ang": "1 Al at 2.679, 1 Al at 2.695, 4 Al at 2.707, 1 Al at 2.710, 1 Al at 2.715, 3 Ru at 2.861, 1 Ru at 2.879, 2 Ru at 2.886", "move_off_the_site_ang": 0.01, "bader_charge_e": -0.92, "segregation_on_the_coarser_mesh_eV": -0.007}}, {"height_ang": -11.57, "role": "the reference", "stands_at_eV": 0.0, "r2SCAN": {"without_the_guest": {"neighbours_ang": "8 Al at 2.583, 6 Ru at 2.983", "bader_charge_e": -2.12}, "neighbours_ang": "2 Al at 2.688, 4 Al at 2.705, 2 Al at 2.716, 1 Ru at 2.865, 5 Ru at 2.874", "move_off_the_site_ang": 0.0, "bader_charge_e": -0.92}}], "relaxation_volume_at_the_reference_from_the_cell's_pressure_r2SCAN_ang3": 1.0, "clean_fault_r2SCAN": {"energy_mJ_per_m2": 942, "expansion_along_the_normal_ang": 0.1, "volume_for_each_site_ang3": 13.33}, "perfect_crystal_r2SCAN": {"space_group": "Pm-3m (221)", "unstrained_cell_to_which_the_indices_refer": {"a_ang": 2.983, "b_ang": 2.983, "c_ang": 2.983, "alpha": 90.0, "beta": 90.0, "gamma": 90.0}, "bulk_modulus_at_fixed_shape_and_sites_GPa": 220}, "structures_r2SCAN": {"about": "The atoms are those nearest the guest, in Å from it, with z along the fault's normal.", "cell_ang": [[8.438, 0.0, 0.0], [0.0, 10.334, 0.0], [0.0, -1.344, 24.459]], "at_a_height_of_-0.59_ang": ["Si 0.000 0.000 0.000", "Ru 2.068 0.566 1.131", "Ru -2.068 0.566 1.131", "Ru 0.000 -1.149 2.221", "Al 0.000 -2.592 -0.129", "Al 2.163 -0.780 -1.393", "Al -2.163 -0.780 -1.393", "Al 0.000 2.691 -0.203", "Ru 0.000 -1.484 -2.375", "Al 0.000 1.077 -2.649", "Al 0.000 1.456 2.505", "Ru 2.111 1.817 -1.239", "Ru -2.111 1.817 -1.239", "Al 2.130 -2.034 1.276", "Al -2.130 -2.034 1.276", "Al 2.108 3.136 1.282", "Al -2.108 3.136 1.282", "Ru 2.117 -3.355 -1.200", "Ru -2.117 -3.355 -1.200", "Al 2.099 -0.326 3.634", "Al -2.099 -0.326 3.634", "Ru 4.219 0.169 -0.138", "Ru 2.105 0.176 -3.766", "Ru -2.105 0.176 -3.766", "Ru 0.000 3.616 -2.529", "Al 0.000 -3.719 2.498", "Ru 0.000 4.041 2.288", "Ru 2.109 2.259 3.611", "Ru -2.109 2.259 3.611"], "at_the_reference": ["Si 0.000 0.000 0.000", "Al 0.000 2.686 -0.004", "Al 0.000 -2.689 -0.001", "Al -2.210 0.904 1.270", "Al 2.210 0.904 1.270", "Al -2.209 -0.903 -1.276", "Al 2.209 -0.903 -1.276", "Al 0.000 0.908 -2.559", "Al 0.000 -0.910 2.559", "Ru 0.000 1.651 2.342", "Ru 0.000 -1.654 -2.348", "Ru -2.033 -1.658 1.174", "Ru 2.033 -1.658 1.174", "Ru -2.033 1.657 -1.177", "Ru 2.033 1.657 -1.177", "Ru -2.110 0.003 3.652", "Ru 2.110 0.003 3.652", "Ru 4.219 -0.002 0.000", "Ru 0.000 -3.449 2.436", "Ru -2.111 3.448 1.216", "Ru 2.111 3.448 1.216", "Ru -2.110 0.000 -3.658", "Ru 0.000 3.447 -2.439", "Ru -2.111 -3.447 -1.221", "Ru 2.110 0.000 -3.658", "Ru 2.111 -3.447 -1.221"]}, "notes_on_the_results": {"doubts": ["The guest made whole atomic planes slide, by up to 0.34 Å, which a lone guest couldn't do, so its energy there may be too low."]}, "run_times": ["r²SCAN relaxation of the perfect crystal, in the DFT code (2 atoms): 15 s on 8 vCPUs (AMD EPYC).", "a search of a boundary's structures on the learned potential PET-MAD (40 atoms): 31 s on 16 vCPUs (Intel Xeon).", "r²SCAN relaxation of a fault, with single points of it and of the perfect crystal, in the DFT code (40 atoms): 887 s on 16 vCPUs (AMD EPYC).", "a search of a guest's sites and forms on the learned potential PET-MAD (160 atoms): 66 s on 16 vCPUs (AMD EPYC).", "r²SCAN runs of the wide cell without a guest, in the DFT code, 2 runs (160 atoms): 278 to 329 s each on 16 vCPUs (AMD EPYC, AMD EPYC 9755).", "r²SCAN relaxation and single point of a guest at one site, in the DFT code, 5 runs (160 atoms): 1,077 to 2,073 s each on 16 vCPUs (AMD EPYC, Intel Xeon).", "PBEsol search for the perfect crystal's volume, in the DFT code (2 atoms): 6 s on 8 vCPUs (AMD EPYC).", "PBEsol single points on r²SCAN's structures, in the DFT code, 3 runs (160 atoms): 594 to 1,006 s each on 16 vCPUs (Intel Xeon 6975P-C, Intel Xeon Platinum 8488C).", "RPBE search for the perfect crystal's volume, in the DFT code (2 atoms): 9 s on 8 vCPUs (AMD EPYC).", "RPBE single points on r²SCAN's structures, in the DFT code, 3 runs (160 atoms): 597 to 951 s each on 16 vCPUs (AMD EPYC 9755, Intel Xeon 6975P-C)."]}